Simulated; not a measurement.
{"solid": "Ta3B2", "about": "A crystal that was tested as a rival to conductors in their atomic layer deposition. It may be unstable, or no solid at these temperatures. It was relaxed from a database's structure, with no shaking. No other forms were searched, so this needn't be the lowest or the usual one.", "method": "Plane-wave PAW DFT, with no Hubbard U or spin–orbit coupling. rev-vdW-DF2 made the structures, and the other functionals are single points on those. Each energy had a search for lower electronic states, and is extrapolated to no smearing. optB88-vdW is close kin to rev-vdW-DF2, so their agreement shows little, and RPBE has no dispersion, which leaves layered and molecular crystals strained or unbound. Every functional's thermal terms come from rev-vdW-DF2's harmonic phonons (by phonopy), at a fixed volume, with no electronic, magnetic or configurational entropy. Melting, sublimation and other changes of phase are ignored.", "lab_check": "This sort of solid hasn't been checked against measurements here.", "formation_in_eV_an_atom": {"from": "solid Ta and α-boron", "static_energy": {"rev-vdW-DF2": -0.681, "r²SCAN+rVV10": -0.755, "optB88-vdW": -0.643, "RPBE": -0.674}, "agreement_on_that": "The methods agree on the sign, and range over 0.11 eV an atom, or 16% of their mean.", "enthalpy_at_298_K": {"rev-vdW-DF2": -0.691, "r²SCAN+rVV10": -0.765, "optB88-vdW": -0.652, "RPBE": -0.683}, "free_energy_at_200_°C": {"rev-vdW-DF2": -0.667, "r²SCAN+rVV10": -0.741, "optB88-vdW": -0.628, "RPBE": -0.659}, "free_energy_at_300_°C": {"rev-vdW-DF2": -0.662, "r²SCAN+rVV10": -0.736, "optB88-vdW": -0.623, "RPBE": -0.655}, "free_energy_at_400_°C": {"rev-vdW-DF2": -0.658, "r²SCAN+rVV10": -0.732, "optB88-vdW": -0.619, "RPBE": -0.65}}, "in_rev-vdW-DF2": {"space_group": "P4/mbm (127)", "volume_in_Å³_an_atom": 12.57, "shortest_distances_in_Å": {"B–B": 1.893, "B–Ta": 2.451, "Ta–Ta": 2.808}, "structure": {"cell": {"a_Å": 6.184, "b_Å": 6.184, "c_Å": 3.288, "alpha": 90.0, "beta": 90.0, "gamma": 90.0}, "fractional_positions": "Ta 0.0000 0.0000 0.0000; Ta 0.5000 0.5000 0.0000; Ta 0.8225 0.3225 0.5000; Ta 0.6775 0.8225 0.5000; Ta 0.3225 0.1775 0.5000; Ta 0.1775 0.6775 0.5000; B 0.6082 0.1082 0.0000; B 0.8918 0.6082 0.0000; B 0.1082 0.3918 0.0000; B 0.3918 0.8918 0.0000"}, "phonons": {"atoms_in_the_supercell": 40, "highest_in_cm⁻¹_with_no_LO–TO_splitting": 602, "zero_point_energy_in_eV_an_atom": 0.058, "entropy_at_298_K_in_J/K_a_mole_of_formula_units": 111.0}}, "run_times": ["rev-vdW-DF2 relaxation of a crystal (10 atoms): 11 s on 16 vCPUs (AMD EPYC).", "rev-vdW-DF2 single point, with a search for lower electronic states (10 atoms): 20 s on 16 vCPUs (AMD EPYC).", "r²SCAN+rVV10 single point, with a search for lower electronic states (10 atoms): 29 s on 16 vCPUs (AMD EPYC).", "optB88-vdW single point, with a search for lower electronic states (10 atoms): 22 s on 16 vCPUs (AMD EPYC).", "RPBE single point, with a search for lower electronic states (10 atoms): 15 s on 16 vCPUs (AMD EPYC).", "rev-vdW-DF2 forces for phonopy's finite displacements, in the DFT code (40 atoms): 90 s on 16 vCPUs (AMD EPYC)."]}